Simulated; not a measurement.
{"material": "F-43m CdS(111)A on P-42₁m AgYTe₂(101)", "family": "junctions of semiconductors and insulators", "design": {"substrate": "AgYTe2", "film": "CdS F-43m", "fit": 1}, "method": "One abrupt interface between two stoichiometric slabs in vacuum, at 0 K, with the film strained to the substrate. Indices are on the axes of each space group's standard setting. Each crystal was relaxed beforehand in r²SCAN+rVV10 in VASP. The learned potential PET-MAD ranked its faces and endings, and with D3 chose the arrangement, and but for magnetic metals and some other magnets set the film's thinning and inner displacements and each slab's far face, which DFT holds as they are. r²SCAN+rVV10 in our DFT code (PAW, 480 eV, dipole correction) relaxed up to 6 Å on each side of the interface, and the same atoms of each slab alone, for up to three pairs of endings. The values are those of the pair with the highest work of separation less the cost of its two cuts, which is the potential's less what the bare slabs gain in DFT. Band edges are those of the unstrained bulk crystals in HSE06, plus any spin–orbit shift from r²SCAN in VASP, lined up by the atoms' potentials in each slab's middle, and followed to the interface along any field there.", "check_against_measurements": {"summary": "The valence offsets were compared with published measurements on 103 pairs, whatever face was measured, and the conduction offsets on 40, many of them derived from measured gaps. They were 0.91 and 0.93 eV off (root mean square). Half of the valence offsets were within 0.38 eV, but 19 missed by over 1 eV, and the worst by 3.9 eV. Sorted afterwards, those with a face that is said to be made neutral by a partly filled plane, or with a warning of a field, did no better than predicting no change, and those with a gap of over 6 eV were about 1.2 eV off. The work and the dipole are unchecked. About a fifth of the library was added after this comparison: most of its magnets, ordered alloys and semimetals, every crystal of over 24 atoms, and those with Pr, Nd or a noble gas.", "properties": {"valence offset": {"bar": "missed, with a mean error in a change of 0.92 eV, against a bar of 0.35 and 1.76 for predicting no change", "least_change_taken_as_resolved": "0.95 eV"}, "conduction offset": {"bar": "missed, with a mean error in a change of 0.70 eV, against a bar of 0.35 and 1.42 for predicting no change", "least_change_taken_as_resolved": "0.95 eV"}}}, "known_limit": "Our DFT code often warns that a k-mesh, which is shifted off Γ, lacks the crystal's symmetry. For 107 bulk crystals with that warning, the HSE06 gaps were within 0.1 eV of VASP's. Its effect on the slabs is untested.", "warnings": ["Nothing tests how far the two crystals would react in time, or whether this interface could be grown. Other faces, endings or oxygen contents can give very different values."], "caution": "Some of these results are doubtful; see the notes after them.", "substrate": {"formula": "AgYTe2", "space_group": "P-42_1m", "lattice_lengths_A": [7.124, 7.124, 4.634], "face": "(101)", "cells_in_the_ending": 1, "outer_planes_before_relaxing": "Te₂, Ag at 0.3 Å, Y at 1.1 Å, Y at 1.5 Å", "on_the_relaxed_bare_face": "each element's outermost atom lies at a depth of 0.0 Å for Te, 0.9 Å for Ag and 1.3 Å for Y", "hse06_gap_eV": 1.44, "r2scan_rvv10_gap_without_spin_orbit_coupling_eV": 1.08, "spin_orbit_coupling_included": true, "bare_ionisation_energy_eV": 5.46, "bare_electron_affinity_eV": 4.02}, "film": {"formula": "CdS", "space_group": "F-43m", "lattice_lengths_A": [5.862, 5.862, 5.862], "face": "(111)A", "cells_in_the_ending": 4, "outer_planes_before_relaxing": "S, Cd₄ at 2.5 Å", "on_the_relaxed_bare_face": "each element's outermost atom lies at a depth of 0.0 Å for S and 1.5 Å for Cd", "note": "The lattice lengths are the unstrained crystal's, and the bare levels the strained film's.", "hse06_gap_eV": 2.11, "r2scan_rvv10_gap_without_spin_orbit_coupling_eV": 1.5, "spin_orbit_coupling_included": true, "bare_ionisation_energy_eV": 6.6, "bare_electron_affinity_eV": 4.49}, "fit": "8 cells of CdS(111)A on 2 of AgYTe₂(101), with [10-1] along [10-1], in 121.1 Å² and 208 atoms; the film is strained by +2.5% and −0.8% in the plane and −0.9% along its normal", "values": {"valence_offset_eV": -1.48, "conduction_offset_eV": -0.8, "work_of_separation_J_per_m2": 0.86, "shortest_distance_across_A": 2.52, "interface_dipole_eV": -0.34, "alignment": "staggered (type II), with the lower conduction edge in CdS and the higher valence edge in AgYTe₂"}, "standard_errors": {}, "definitions": {"valence_offset_eV": "The film's valence edge less the substrate's.", "conduction_offset_eV": "The film's conduction edge less the substrate's.", "work_of_separation_J_per_m2": "The energy to part the interface into two relaxed slabs, with the film still strained.", "shortest_distance_across_A": "The shortest distance between an atom of the substrate and one of the film.", "interface_dipole_eV": "How far joining raises the film's levels against the substrate's, from where a common vacuum level puts them."}, "search": ["the learned potential PET-MAD, with D3's dispersion, relaxed 32 placings of 2 pairs of endings, and has a work of separation of 0.88 J/m² for this one", "AgYTe₂ ends, before relaxing and in one cell of its face, in Te₂, Ag at 0.3 Å, Y at 1.1 Å, Y at 1.5 Å", "CdS(111)A is made neutral by a partly filled outer plane, and ends, before relaxing and in 4 cells of its face, in S, Cd₄ at 2.5 Å"], "other_endings": ["in the same DFT with CdS ending in Cd₃, S₄ at 0.8 Å, which ranks 0.40 J/m² behind: valence offset −1.13 eV, conduction offset −0.45 eV, dipole −0.64 eV and work of separation 0.39 J/m², with a bare ionisation energy of 5.94 eV for CdS and S–Y nearest across (its joined cell's furthest atom, of Cd, moved 0.89 Å; less sure, for a field in a slab)"], "bonding": "shortest distance across 2.52 Å (S–Y, the film's atom first); contacts within 1.17 times their covalent radii and 0.7 Å of both atoms' shortest: S–Y 1.7 per nm² at 2.52 Å, S–Ag 1.7 per nm² at 2.58 Å, Cd–Te 3.3 per nm² at 2.80–2.83 Å", "structure": {"cell_A": [[0.0, 8.499, 0.0], [-14.249, 0.0, 0.0], [0.0, 0.0, 60.48]], "symbols": "Te Te Ag Y Y Ag Te Te Te Te Ag Y Y Ag Te Te Te Te Ag Y Y Ag Te Te Te Te Ag Y Y Ag Te Te Te Te Ag Y Y Ag Te Te Te Te Ag Y Y Ag Te Te Te Te Ag Y Y Ag Te Te Te Te Ag Y Y Ag Te Te Te Te Ag Y Y Ag Te Te Te Te Ag Y Y Ag Te Te Te Te Ag Y Y Ag Te Te Te Te Ag Y Y Ag Te Te S S S Cd Cd Cd Cd S S S S Cd Cd Cd Cd S S S S Cd Cd Cd Cd S S S S Cd Cd Cd Cd S S S S Cd Cd Cd Cd S S S S Cd Cd Cd Cd S S S S Cd Cd Cd Cd S S S S Cd Cd Cd Cd S S S S Cd Cd Cd Cd S S S S Cd Cd Cd Cd S S S S Cd Cd Cd Cd S S S S Cd Cd Cd Cd S S S S Cd Cd Cd Cd S S S S Cd Cd Cd Cd S", "substrate_atoms": 96, "positions_from_the_learned_potential_A": [[-5.83, 3.07, 7.27], [-4.92, 7.25, 7.42], [-3.92, 1.19, 8.17], [-7.0, 0.56, 8.52], [-3.84, 4.74, 8.78], [-7.08, 4.21, 9.52], [-1.48, 6.61, 9.54], [-2.09, 2.32, 9.82], [-5.66, 0.54, 11.2], [-5.02, 4.63, 11.5], [-3.52, 7.09, 11.48], [-7.12, 6.61, 12.25], [-3.56, 2.12, 12.62], [-7.12, 1.61, 13.4], [-1.44, 4.11, 13.45], [-2.12, 8.17, 13.73], [-5.68, 6.52, 15.02], [-5.0, 2.09, 15.3], [-3.56, 4.59, 15.34], [-7.12, 4.08, 16.13], [-3.56, 8.09, 16.5], [-7.12, 7.58, 17.29], [-1.44, 1.58, 17.33], [-2.12, 5.65, 17.61], [-5.68, 4.0, 18.91], [-5.0, 8.07, 19.18], [-3.56, 2.07, 19.23], [-7.12, 1.56, 20.01], [-3.56, 5.56, 20.39], [-7.12, 5.05, 21.17], [-1.44, 7.55, 21.22], [-2.12, 3.12, 21.49], [-5.68, 1.47, 22.79], [-5.0, 5.54, 23.07], [-3.56, 8.04, 23.11], [-7.12, 7.53, 23.9], [-3.59, 3.02, 24.27], [-7.13, 2.52, 25.06], [-1.5, 5.04, 25.05], [-2.11, 0.61, 25.35], [-5.69, 7.35, 26.65], [-5.04, 3.04, 26.92], [-3.57, 5.5, 27.0], [-7.26, 4.93, 27.67], [-3.58, 0.54, 28.19], [-7.17, 0.02, 28.86], [-1.45, 2.51, 29.12], [-2.08, 6.56, 29.27], [-12.96, 3.07, 7.27], [-12.05, 7.25, 7.42], [-11.05, 1.19, 8.17], [-14.13, 0.56, 8.52], [-10.97, 4.74, 8.78], [-14.21, 4.21, 9.52], [-8.61, 6.61, 9.54], [-9.21, 2.32, 9.82], [-12.79, 0.54, 11.2], [-12.14, 4.63, 11.5], [-10.64, 7.09, 11.48], [0.0, 6.61, 12.25], [-10.69, 2.12, 12.62], [0.0, 1.61, 13.4], [-8.57, 4.11, 13.45], [-9.24, 8.17, 13.73], [-12.81, 6.52, 15.02], [-12.13, 2.09, 15.3], [-10.69, 4.59, 15.34], [0.0, 4.08, 16.13], [-10.69, 8.09, 16.5], [0.0, 7.58, 17.29], [-8.57, 1.58, 17.33], [-9.24, 5.65, 17.61], [-12.81, 4.0, 18.91], [-12.13, 8.07, 19.18], [-10.69, 2.07, 19.23], [0.0, 1.56, 20.01], [-10.69, 5.56, 20.39], [0.0, 5.05, 21.17], [-8.57, 7.55, 21.22], [-9.24, 3.12, 21.49], [-12.81, 1.47, 22.79], [-12.13, 5.54, 23.07], [-10.69, 8.04, 23.11], [0.0, 7.53, 23.9], [-10.72, 3.02, 24.27], [-0.01, 2.52, 25.06], [-8.62, 5.04, 25.05], [-9.24, 0.61, 25.35], [-12.81, 7.35, 26.65], [-12.16, 3.05, 26.92], [-10.7, 5.5, 27.0], [-0.13, 4.93, 27.67], [-10.7, 0.55, 28.19], [-0.06, 0.02, 28.86], [-8.57, 2.5, 29.12], [-9.2, 6.57, 29.27], [-13.5, 6.35, 53.18], [-2.9, 0.01, 53.21], [-13.5, 2.18, 53.18], [-5.68, 4.27, 52.24], [-1.46, 1.72, 52.22], [-5.25, 0.01, 52.27], [-1.45, 6.8, 52.22], [-5.27, 4.26, 49.73], [-1.73, 2.14, 49.73], [-5.28, 0.01, 49.7], [-1.73, 6.37, 49.73], [-4.15, 6.4, 48.93], [-0.55, 4.26, 48.93], [-4.15, 2.12, 48.93], [-0.57, 0.01, 48.9], [-4.17, 6.38, 46.38], [-0.61, 4.25, 46.38], [-4.17, 2.13, 46.38], [-0.61, 0.0, 46.38], [-3.02, 0.0, 45.57], [-13.7, 6.38, 45.57], [-3.02, 4.25, 45.57], [-13.7, 2.13, 45.57], [-2.98, 0.0, 43.02], [-13.67, 6.38, 43.02], [-2.98, 4.25, 43.02], [-13.67, 2.13, 43.02], [-1.83, 2.13, 42.21], [-5.39, 4.25, 42.21], [-1.83, 6.38, 42.21], [-5.39, 0.0, 42.21], [-1.8, 2.13, 39.67], [-5.36, 4.25, 39.67], [-1.8, 6.38, 39.67], [-5.36, 0.0, 39.67], [-0.64, 4.25, 38.86], [-4.2, 6.38, 38.86], [-0.64, 0.0, 38.86], [-4.2, 2.13, 38.86], [-0.61, 4.25, 36.31], [-4.17, 6.38, 36.31], [-0.61, 0.0, 36.31], [-4.17, 2.13, 36.31], [-13.71, 6.39, 35.51], [-3.01, 0.01, 35.51], [-13.72, 2.12, 35.59], [-3.0, 4.24, 35.51], [-13.77, 6.34, 32.91], [-2.97, 0.04, 32.98], [-13.91, 2.06, 33.08], [-3.05, 4.22, 32.92], [-5.52, 4.12, 32.68], [-1.95, 2.13, 31.85], [-5.42, 8.48, 32.28], [-1.98, 6.38, 32.12], [-5.16, 0.99, 30.07], [-6.37, 2.1, 53.18], [-10.03, 4.26, 53.21], [-6.38, 6.43, 53.18], [-12.81, 0.02, 52.24], [-8.59, 5.96, 52.22], [-12.38, 4.26, 52.27], [-8.58, 2.55, 52.22], [-12.4, 0.01, 49.73], [-8.86, 6.39, 49.73], [-12.41, 4.26, 49.7], [-8.85, 2.12, 49.73], [-11.27, 2.15, 48.93], [-7.68, 0.01, 48.93], [-11.27, 6.37, 48.93], [-7.69, 4.26, 48.9], [-11.3, 2.13, 46.38], [-7.73, 0.0, 46.38], [-11.3, 6.38, 46.38], [-7.73, 4.25, 46.38], [-10.14, 4.25, 45.57], [-6.58, 2.13, 45.57], [-10.14, 0.0, 45.57], [-6.58, 6.38, 45.57], [-10.11, 4.25, 43.02], [-6.55, 2.13, 43.02], [-10.11, 0.0, 43.02], [-6.55, 6.38, 43.02], [-8.95, 6.38, 42.21], [-12.52, 0.0, 42.21], [-8.95, 2.13, 42.21], [-12.52, 4.25, 42.21], [-8.92, 6.38, 39.67], [-12.48, 0.0, 39.67], [-8.92, 2.13, 39.67], [-12.48, 4.25, 39.67], [-7.77, 0.0, 38.86], [-11.33, 2.13, 38.86], [-7.77, 4.25, 38.86], [-11.33, 6.38, 38.86], [-7.73, 0.0, 36.31], [-11.3, 2.13, 36.31], [-7.73, 4.25, 36.31], [-11.3, 6.38, 36.31], [-6.6, 2.12, 35.6], [-10.13, 4.25, 35.5], [-6.59, 6.39, 35.51], [-10.13, 0.01, 35.51], [-6.78, 2.06, 33.08], [-10.18, 4.22, 32.92], [-6.65, 6.34, 32.91], [-10.1, 0.04, 32.98], [-12.55, 8.48, 32.28], [-9.11, 6.39, 32.11], [-12.64, 4.11, 32.67], [-9.07, 2.13, 31.86], [-12.29, 0.99, 30.06]], "relaxed_positions_A": [[-5.83, 3.07, 7.27], [-4.92, 7.25, 7.42], [-3.92, 1.19, 8.17], [-7.0, 0.56, 8.52], [-3.84, 4.74, 8.78], [-7.08, 4.21, 9.52], [-1.48, 6.61, 9.54], [-2.09, 2.32, 9.82], [-5.66, 0.54, 11.2], [-5.02, 4.63, 11.5], [-3.52, 7.09, 11.48], [-7.12, 6.61, 12.25], [-3.56, 2.12, 12.62], [-7.12, 1.61, 13.4], [-1.44, 4.11, 13.45], [-2.12, 8.17, 13.73], [-5.68, 6.52, 15.02], [-5.0, 2.09, 15.3], [-3.56, 4.59, 15.34], [-7.12, 4.08, 16.13], [-3.56, 8.09, 16.5], [-7.12, 7.58, 17.29], [-1.44, 1.58, 17.33], [-2.12, 5.65, 17.61], [-5.68, 4.0, 18.91], [-5.0, 8.07, 19.18], [-3.56, 2.07, 19.23], [-7.12, 1.56, 20.01], [-3.56, 5.56, 20.39], [-7.12, 5.05, 21.17], [-1.44, 7.55, 21.22], [-2.12, 3.12, 21.49], [-5.68, 1.47, 22.79], [-5.0, 5.54, 23.07], [-3.56, 8.04, 23.11], [-7.12, 7.53, 23.9], [-3.6, 3.01, 24.27], [-7.13, 2.54, 25.06], [-1.51, 5.06, 25.07], [-2.1, 0.62, 25.37], [-5.66, 7.39, 26.67], [-5.04, 3.06, 26.94], [-3.57, 5.52, 27.0], [-7.24, 4.98, 27.65], [-3.56, 0.59, 28.22], [-7.16, 0.07, 28.88], [-1.42, 2.56, 29.15], [-2.07, 6.59, 29.32], [-12.96, 3.07, 7.27], [-12.05, 7.25, 7.42], [-11.05, 1.19, 8.17], [-14.13, 0.56, 8.52], [-10.97, 4.74, 8.78], [-14.21, 4.21, 9.52], [-8.61, 6.61, 9.54], [-9.21, 2.32, 9.82], [-12.79, 0.54, 11.2], [-12.14, 4.63, 11.5], [-10.64, 7.09, 11.48], [0.0, 6.61, 12.25], [-10.69, 2.12, 12.62], [0.0, 1.61, 13.4], [-8.57, 4.11, 13.45], [-9.24, 8.17, 13.73], [-12.81, 6.52, 15.02], [-12.13, 2.09, 15.3], [-10.69, 4.59, 15.34], [0.0, 4.08, 16.13], [-10.69, 8.09, 16.5], [0.0, 7.58, 17.29], [-8.57, 1.58, 17.33], [-9.24, 5.65, 17.61], [-12.81, 4.0, 18.91], [-12.13, 8.07, 19.18], [-10.69, 2.07, 19.23], [0.0, 1.56, 20.01], [-10.69, 5.56, 20.39], [0.0, 5.05, 21.17], [-8.57, 7.55, 21.22], [-9.24, 3.12, 21.49], [-12.81, 1.47, 22.79], [-12.13, 5.54, 23.07], [-10.69, 8.04, 23.11], [0.0, 7.53, 23.9], [-10.72, 3.01, 24.27], [-0.01, 2.54, 25.06], [-8.63, 5.06, 25.07], [-9.23, 0.62, 25.37], [-12.79, 7.39, 26.67], [-12.17, 3.06, 26.94], [-10.7, 5.52, 27.0], [-0.11, 4.98, 27.65], [-10.68, 0.59, 28.22], [-0.04, 0.07, 28.88], [-8.54, 2.56, 29.15], [-9.19, 6.59, 29.32], [-13.5, 6.31, 53.22], [-2.91, -0.03, 53.25], [-13.51, 2.14, 53.22], [-5.69, 4.23, 52.28], [-1.47, 1.68, 52.26], [-5.26, -0.03, 52.31], [-1.46, 6.76, 52.25], [-5.28, 4.22, 49.77], [-1.74, 2.1, 49.77], [-5.29, -0.03, 49.74], [-1.73, 6.33, 49.77], [-4.15, 6.36, 48.97], [-0.56, 4.22, 48.96], [-4.15, 2.08, 48.97], [-0.57, -0.03, 48.94], [-4.17, 6.34, 46.42], [-0.61, 4.21, 46.42], [-4.17, 2.09, 46.42], [-0.61, -0.04, 46.42], [-3.02, -0.04, 45.61], [-13.71, 6.34, 45.61], [-3.02, 4.21, 45.61], [-13.71, 2.09, 45.61], [-2.99, -0.04, 43.06], [-13.67, 6.34, 43.06], [-2.99, 4.21, 43.06], [-13.67, 2.09, 43.06], [-1.83, 2.09, 42.25], [-5.4, 4.21, 42.25], [-1.83, 6.34, 42.25], [-5.4, -0.04, 42.25], [-1.8, 2.09, 39.71], [-5.36, 4.21, 39.71], [-1.8, 6.34, 39.71], [-5.36, -0.04, 39.71], [-0.65, 4.21, 38.89], [-4.21, 6.34, 38.89], [-0.65, -0.04, 38.89], [-4.21, 2.09, 38.89], [-0.61, 4.21, 36.35], [-4.17, 6.34, 36.35], [-0.61, -0.04, 36.35], [-4.17, 2.09, 36.35], [-13.71, 6.35, 35.51], [-3.01, -0.03, 35.54], [-13.72, 2.08, 35.61], [-3.01, 4.21, 35.51], [-13.76, 6.26, 32.92], [-2.98, -0.01, 33.03], [-13.93, 1.99, 33.11], [-3.06, 4.17, 32.95], [-5.52, 4.01, 32.62], [-1.98, 2.07, 31.84], [-5.43, 8.42, 32.28], [-1.98, 6.34, 32.13], [-5.12, 1.05, 30.14], [-6.37, 2.06, 53.22], [-10.03, 4.22, 53.25], [-6.38, 6.39, 53.22], [-12.81, -0.02, 52.28], [-8.59, 5.92, 52.26], [-12.38, 4.22, 52.31], [-8.58, 2.51, 52.25], [-12.4, -0.03, 49.77], [-8.86, 6.35, 49.77], [-12.41, 4.22, 49.74], [-8.86, 2.08, 49.77], [-11.27, 2.11, 48.97], [-7.68, -0.03, 48.96], [-11.27, 6.33, 48.97], [-7.7, 4.22, 48.94], [-11.3, 2.09, 46.42], [-7.74, -0.04, 46.42], [-11.3, 6.34, 46.42], [-7.74, 4.21, 46.42], [-10.14, 4.21, 45.61], [-6.58, 2.09, 45.61], [-10.14, -0.04, 45.61], [-6.58, 6.34, 45.61], [-10.11, 4.21, 43.06], [-6.55, 2.09, 43.06], [-10.11, -0.04, 43.06], [-6.55, 6.34, 43.06], [-8.96, 6.34, 42.25], [-12.52, -0.04, 42.25], [-8.96, 2.09, 42.25], [-12.52, 4.21, 42.25], [-8.92, 6.34, 39.71], [-12.49, -0.04, 39.71], [-8.92, 2.09, 39.71], [-12.49, 4.21, 39.71], [-7.77, -0.04, 38.89], [-11.33, 2.09, 38.89], [-7.77, 4.21, 38.89], [-11.33, 6.34, 38.89], [-7.74, -0.04, 36.35], [-11.3, 2.09, 36.35], [-7.74, 4.21, 36.35], [-11.3, 6.34, 36.35], [-6.6, 2.08, 35.61], [-10.13, 4.21, 35.51], [-6.59, 6.35, 35.51], [-10.14, -0.03, 35.54], [-6.8, 1.99, 33.11], [-10.19, 4.17, 32.95], [-6.64, 6.27, 32.92], [-10.11, -0.01, 33.03], [-12.56, 8.42, 32.28], [-9.11, 6.34, 32.13], [-12.64, 4.01, 32.62], [-9.11, 2.07, 31.84], [-12.25, 1.05, 30.14]], "largest_force_eV_per_A": 0.024}, "notes_on_the_results": {"warnings": ["The slab of CdS carries a field, by which its levels are put 0.13 eV higher at the interface than in its middle. The values are less sure for that.", "CdS's bare levels, and so the dipole, are those of its partly filled plane, and may be far from a real surface's. So may the line-up, where the crystals hardly bond.", "The joined cell has rearranged, moving an atom of S in CdS by 4.6 Å, and another search could end elsewhere.", "Alone, the slab of CdS has rearranged, moving an atom of S by 4.2 Å, much as in the joined cell. Its bare levels are that slab's, and the work is measured against it."]}, "run_times": ["structure search with the learned potential PET-MAD and D3 (208 atoms): 409 s on 16 vCPUs (Intel Xeon).", "r²SCAN+rVV10 potentials and edges of a bulk crystal in our DFT code, 2 runs (2 to 8 atoms): 6 to 13 s each on 16 vCPUs (AMD EPYC, Intel Xeon).", "HSE06 band edges of a bulk crystal in our DFT code, 2 runs (2 to 8 atoms): 7 to 19 s each on 16 vCPUs (AMD EPYC, Intel Xeon).", "r²SCAN+rVV10 relaxation of a slab in our DFT code, 5 runs (96 to 208 atoms): 146 to 2,140 s each on 16 vCPUs (Intel Xeon).", "r²SCAN+rVV10 single point of a slab in our DFT code, 2 runs (208 atoms): 467 to 534 s each on 60 vCPUs (Intel Xeon).", "r²SCAN+rVV10 single point of a slab in our DFT code, 3 runs (96 to 112 atoms): 155 to 323 s each on 16 vCPUs (Intel Xeon)."]}